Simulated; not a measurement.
{"subject": "a clean grain boundary", "material": "RuAl (CsCl type)", "boundary": "Σ19 (532)[-111] symmetric tilt boundary", "method": "Plane-wave PAW DFT in our DFT code, at 0 K, without vibrations or spin–orbit coupling. The cell is a periodic bicrystal of 100 atoms, with two equivalent boundaries about 12 Å apart. r²SCAN relaxed its atoms (to 0.01 eV/Å, from a shaken start in place of the program's test for saddles) and its third vector, with the other two held at r²SCAN's bulk lattice. The boundary's energy is the bicrystal's excess over the perfect crystal, on the same k-points in the plane. The work of separation is the energy to part one boundary into two faces in the same repeat, so it has no plastic work and no larger reconstruction. The faces are as the cut leaves them, and may keep part of the boundary. r²SCAN relaxed the faces on a coarser mesh, and their energy is on the bicrystal's. The values in PBEsol and RPBE are single points on r²SCAN's structures, scaled evenly to each method's own bulk volume. The bicrystal's mesh has 60 k-points, a Gaussian smearing of 0.15 eV is extrapolated to none, and the smooth cutoff's middle is 450 eV in r²SCAN, 450 eV in PBEsol and 450 eV in RPBE. The search for lower electronic states was on for these energies.", "search": "Potentials only proposed the structures. 466 trials, many with annealing, varied the grains' slide and the boundary's number of atoms, in repeats of up to 2 coincidence cells, at the crystal's own composition. Most ran on the learned potential NEP89, and the learned potential PET-MAD ranked the best. The first two searches, which were independent, ended on the same energy. r²SCAN relaxed 5 candidates, and this is the lowest that ended soundly, or the simplest within 0.003 J/m² plus 0.7% of it. The cut is the weakest that the potential found among 92 flat and wavy ones, with the two weakest compared in r²SCAN.", "lab_check": "Our energies of conducting compounds' boundaries have no lab check, as we found no usable measurement.", "our_tests": "These are of samples from all our crystals. Of 62 boundaries searched again, about three times as long and from other seeds, 4 fell by 3 to 5% in energy and no other by over 1%. In 30, grains 1.7 times as thick changed the energy by 1.3% on average (at most 6.5%), and the excess volume by 0.03 Å (10% of its mean). Relaxing 13 again, with no symmetry and the program's own tolerances and test for saddles, left 12 within 0.5%, while one grain of the other transformed. On six, VASP's r²SCAN was within 3% of our DFT code's in the work of separation, and in the energy within 4%, or 0.003 J/m² for a twin of 0.02.", "doubts": ["Its work of separation is an upper bound, as a larger repeat or a further search may find a weaker cut.", "Some of these results are doubtful; see the notes after them."], "geometry": {"relation": "The upper grain is the lower one turned by 180° about the boundary's normal.", "disorientation_deg": 46.8, "lower_grain's_directions": {"x": "[-111]", "y": "[1-78]"}, "r²SCAN_lattice_constants_A": [2.983, 2.983, 2.983], "in_series": ["symmetric tilt about [-111], at 46.8° (the tilt angle, which is 0° on (110))"]}, "boundary_energy_J_m2": {"r²SCAN": 1.484, "PBEsol": 1.447, "RPBE": 1.299}, "work_of_separation_J_m2": {"r²SCAN": 3.97, "PBEsol": 4.24, "RPBE": 3.36}, "agreement": "The methods agree on the sign of the boundary's energy, and span 12% of r²SCAN's value. The methods agree on the sign of the work of separation, and span 22% of r²SCAN's value.", "r²SCAN_form": {"about": "A bond joins unlike atoms within 3.23 Å, so any between like atoms go uncounted. An atom is disturbed if its nearest shells, of twelve or more atoms, lie, as a root mean square, over a tenth of the shortest bond from their places in either grain. A hole's radius is the distance from its middle to the nearest nucleus. Counts are for one boundary.", "excess_volume_A3_per_A2": 0.22, "repeat_in_coincidence_cells": 1, "repeat's_area_A2": 54.9, "the_boundary's_plane_is": "no mirror or glide plane", "disturbed_atoms_per_nm2": 36.5, "net_bonds_missing_per_nm2": 10.9, "bonds_cut_in_separation_per_nm2": 25.5, "shortest_distances_A": {"bicrystal": {"Al–Al": 2.63, "Al–Ru": 2.41, "Ru–Ru": 2.51}, "bulk": {"Al–Al": 2.98, "Al–Ru": 2.58, "Ru–Ru": 2.98}}, "roomiest_hole's_radius_A": {"bicrystal": 1.94, "bulk": 1.67}}, "r²SCAN_sites": {"about": "The 12 most disturbed of the boundary's unlike sites, and then the bulk's.", "columns": ["element", "height_over_the_boundary_A", "in_each_repeat", "bonds", "shortest_bond_A", "mean_bond_A", "voronoi_volume_A3", "bader_charge_e"], "rows": [["Al", 0.07, 1, 7, 2.41, 2.5, 12.8, 2.08], ["Ru", 0.02, 1, 7, 2.48, 2.56, 13.2, -2.14], ["Al", 0.1, 1, 8, 2.57, 2.62, 13.9, 2.05], ["Ru", 0.12, 1, 8, 2.57, 2.64, 14.0, -2.07], ["Ru", 0.21, 1, 8, 2.5, 2.75, 15.8, -1.59], ["Al", 0.31, 1, 8, 2.55, 2.72, 15.5, 1.88], ["Al", -1.32, 1, 7, 2.55, 2.62, 14.3, 1.89], ["Ru", -1.21, 1, 7, 2.55, 2.62, 14.2, -1.8], ["Al", -1.22, 1, 7, 2.44, 2.55, 13.1, 2.03], ["Ru", -1.16, 1, 7, 2.5, 2.57, 13.1, -1.81], ["Al", 1.41, 1, 7, 2.45, 2.56, 13.2, 2.04], ["Ru", 1.35, 1, 7, 2.49, 2.58, 13.2, -1.76], ["Ru", "bulk", null, 8, 2.58, 2.58, 13.3, -2.12], ["Al", "bulk", null, 8, 2.58, 2.58, 13.3, 2.12]]}, "r²SCAN_other_forms": [{"repeat_in_coincidence_cells": 1, "boundary_energy_J_m2": 1.517, "excess_volume_A3_per_A2": 0.25}, {"repeat_in_coincidence_cells": 2, "boundary_energy_J_m2": 1.6, "excess_volume_A3_per_A2": 0.2}], "r²SCAN_structure": {"about": "The relaxed bicrystal, in Cartesian Å. One boundary lies at z = 12.32, and the other at about 0.", "cell": [[5.167, 0.0, 0.0], [1.722, 10.617, 0.0], [0.0, 0.0, 24.633]], "atoms": ["Ru 2.51 8.89 0.02", "Al 5.06 8.82 0.07", "Al 5.25 4.66 0.10", "Ru 2.65 4.74 0.12", "Ru 2.54 0.57 0.21", "Al 5.12 0.66 0.31", "Ru 4.23 6.85 1.35", "Al 1.66 6.88 1.41", "Ru 4.21 2.73 1.48", "Al 1.65 2.72 1.58", "Ru 6.08 9.18 2.23", "Al 3.52 9.17 2.32", "Ru 5.93 4.93 2.59", "Al 3.34 4.90 2.67", "Ru 0.78 0.78 2.96", "Al 3.36 0.80 2.96", "Ru 2.58 7.20 3.70", "Al 5.18 7.22 3.71", "Al 5.09 2.97 4.01", "Ru 2.52 2.97 4.02", "Ru 4.33 9.46 4.63", "Al 1.75 9.44 4.65", "Ru 4.28 5.24 5.05", "Al 1.69 5.22 5.05", "Al 1.63 1.04 5.44", "Ru 4.23 1.03 5.46", "Ru 6.04 7.48 6.09", "Al 3.46 7.48 6.09", "Ru 0.80 3.27 6.42", "Al 3.38 3.27 6.43", "Ru 2.60 9.71 7.06", "Al 5.20 9.69 7.09", "Al 5.16 5.53 7.48", "Ru 2.58 5.52 7.48", "Al 5.06 1.29 7.84", "Ru 2.49 1.28 7.86", "Ru 4.33 7.77 8.53", "Al 1.75 7.77 8.53", "Al 1.67 3.55 8.78", "Ru 4.27 3.55 8.80", "Al 3.49 9.92 9.58", "Ru 6.07 9.97 9.63", "Al 3.49 5.84 9.89", "Ru 6.08 5.81 9.93", "Al 3.28 1.58 10.12", "Ru 0.73 1.59 10.23", "Al 5.17 7.99 10.99", "Al 5.18 3.87 11.09", "Ru 2.62 8.01 11.11", "Ru 2.62 3.83 11.16", "Ru 4.38 1.73 12.34", "Al 1.83 1.79 12.39", "Al 1.64 5.96 12.41", "Ru 4.24 5.88 12.44", "Ru 4.35 10.04 12.53", "Al 1.77 9.95 12.62", "Ru 2.66 3.77 13.66", "Al 5.22 3.74 13.72", "Ru 2.68 7.88 13.80", "Al 5.23 7.90 13.89", "Ru 0.81 1.44 14.55", "Al 3.37 1.45 14.63", "Ru 0.96 5.69 14.91", "Al 3.55 5.72 14.98", "Ru 6.11 9.84 15.28", "Al 3.53 9.81 15.28", "Ru 4.31 3.42 16.02", "Al 1.71 3.40 16.03", "Al 1.80 7.64 16.32", "Ru 4.37 7.64 16.34", "Ru 2.56 1.16 16.95", "Al 5.14 1.17 16.96", "Ru 2.61 5.38 17.36", "Al 5.20 5.39 17.36", "Al 5.26 9.58 17.75", "Ru 2.66 9.59 17.78", "Ru 0.85 3.13 18.41", "Al 3.43 3.13 18.41", "Ru 6.08 7.35 18.74", "Al 3.51 7.35 18.74", "Ru 4.29 0.91 19.38", "Al 1.69 0.92 19.41", "Al 1.73 5.08 19.79", "Ru 4.31 5.09 19.80", "Al 1.82 9.32 20.16", "Ru 4.40 9.34 20.18", "Ru 2.56 2.85 20.84", "Al 5.14 2.84 20.85", "Al 5.22 7.07 21.10", "Ru 2.62 7.07 21.12", "Al 3.40 0.70 21.89", "Ru 0.81 0.65 21.95", "Al 3.40 4.77 22.21", "Ru 0.81 4.80 22.25", "Al 3.61 9.04 22.44", "Ru 6.16 9.03 22.55", "Al 1.72 2.63 23.31", "Al 1.71 6.75 23.41", "Ru 4.27 2.61 23.42", "Ru 4.27 6.79 23.47"]}, "notes_on_the_results": {"doubts": ["The grains are distorted even in their middles (an atom's neighbours lie up to 0.13 Å from their places), so the two boundaries interact. ", "Its other forms may differ from it only in their grains' thickness.", "In r²SCAN the cleaved cell is spin-polarised."]}, "run_times": ["search for the boundary's low forms, on the learned potential NEP89 (in LAMMPS) and the learned potential PET-MAD, 2 runs: 423 to 476 s each on 16 vCPUs (AMD EPYC).", "r²SCAN relaxation of the bulk, in our DFT code (2 atoms): 21 s on 16 vCPUs (AMD EPYC).", "r²SCAN relaxation of one form of the boundary, with single points of it and of the perfect crystal, in our DFT code, 4 runs (96 to 100 atoms): 268 to 457 s each on 16 vCPUs (AMD EPYC, Intel Xeon).", "r²SCAN relaxation of one form of the boundary, with single points of it and of the perfect crystal, in our DFT code (200 atoms): 390 s on 32 vCPUs (AMD EPYC).", "r²SCAN single points of the bicrystal and the perfect crystal, in our DFT code, 2 runs (100 to 200 atoms): 502 to 4,812 s each on 32 vCPUs (AMD EPYC).", "search for the weakest cut, on the learned potential PET-MAD (100 atoms): 92 s on 16 vCPUs (AMD EPYC).", "r²SCAN relaxation and single point of the cleaved cell, in our DFT code, 2 runs (100 atoms): 3,347 to 3,585 s each on 32 vCPUs (AMD EPYC, Intel Xeon).", "PBEsol relaxation of the bulk, in our DFT code (2 atoms): 11 s on 16 vCPUs (AMD EPYC).", "PBEsol single points of the bicrystal and the perfect crystal, in our DFT code (100 atoms): 404 s on 16 vCPUs (Intel Xeon).", "PBEsol single point of the cleaved cell, in our DFT code (100 atoms): 214 s on 32 vCPUs (AMD EPYC).", "RPBE relaxation of the bulk, in our DFT code (2 atoms): 16 s on 16 vCPUs (AMD EPYC).", "RPBE single points of the bicrystal and the perfect crystal, in our DFT code (100 atoms): 407 s on 16 vCPUs (AMD EPYC).", "RPBE single point of the cleaved cell, in our DFT code (100 atoms): 642 s on 32 vCPUs (Intel Xeon).", "r²SCAN single points of the bicrystal and the perfect crystal, in our DFT code (96 atoms): 891 s on 16 vCPUs (AMD EPYC)."]}